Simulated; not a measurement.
{"reaction": "Sc(Me-amd)3 + HI → Sc(Me-amd)2I + HMe-amd", "what": "Protolysis in the gas: the I of HI takes the place of Me-amd on Sc, and that leaves with its H.", "abbreviations": {"HMe-amd": "N,N'-dimethylacetamidine, C4H10N2", "Me-amd": "N,N'-dimethylacetamidinate, C4H9N2"}, "about": "One reaction of two uncharged molecules in the gas. The first is a precursor for atomic layer or chemical vapour deposition, a fragment of one or the product of its earlier exchanges, and the other a co-reactant, etchant, by-product or radical that it may meet. Such reactions run where doses overlap, and are only analogues of those on a surface. The reaction was listed by rule, so the same pair may react faster in another way, and its molecules may never have been made. Each is taken as a monomer, though some, such as BH3 and many of Al's, dimerise. Formulas show which atoms are joined, and no multiple bonds.", "method": {"program": "PySCF 2.15.1, in Gaussian basis sets with density fitting. Elements beyond Kr have scalar-relativistic core potentials, and lighter ones no relativity.", "search": "The learned potential OrbMol-v2 searched each molecule's shapes, conformers and spins. It sought the path from random guesses with the bonds half made, and by drawing the free molecules together, and followed each saddle down on both sides. Isomers of one complex are taken to interconvert freely.", "structures": "The lowest few forms of each molecule and the lowest path's saddles were relaxed in ωB97X-D3(BJ), in def2-TZVP with def2-SVP on C and H. So were that path's intermediates, and the reactants' complex and the deepest one where the potential binds them by over 34 kJ/mol, in one whole spin. That functional also gave the harmonic vibrations (by finite differences), the dipoles, the Mayer bond orders and the Hirshfeld charges, whose free atoms are spherical, spin-restricted Hartree–Fock ones.", "energies": "Single points on those structures in def2-TZVPD, with no counterpoise correction. ωB97M-V is the main method, and each molecule has the spin that is lowest in it. Open shells are unrestricted, and so is a singlet saddle, pair's complex or molecule with a partly filled d shell, where ωB97X-D3(BJ) finds that lower. Those states were tested for stability only in that functional, from which the others start. The d⁰ molecules of Cr, Ru and Os were tested too, unless a doubt says otherwise, but are taken as open shells only where all four functionals prefer that by 8 kJ/mol or more, since exact exchange favours it. Other singlet molecules are restricted and untested. r²SCAN has no exact exchange, and usually puts barriers too low. Spin–orbit coupling is left out, but for the levels of free O, OH and halogen atoms, which are from separate first-order PBE0 runs in our DFT code.", "thermal_terms": "Ideal gases at 1 bar, of rigid rotors with unscaled harmonic vibrations, each in one conformer. The entropy of modes under about 100 cm⁻¹ is damped by Grimme's formula. All the methods share these terms.", "rates": "Transition-state theory from the free reactants over each saddle, with Eckart's tunnelling. That is in series with their meeting, as hard spheres 5 Å across, and with the products' parting, by detailed balance with such a meeting (or for a single product, with its falling apart at kT/h). They're forward rates, in the limit of high pressure, with any complex in a steady state. An error of 10 kJ/mol changes one eightfold at 300 °C. The shared entropies' error can be tenfold too, and isn't in the spread."}, "known_errors": ["Against measurements on small molecules, ωB97M-V missed three of our five marks. Its reaction enthalpies are off by 7 kJ/mol on average (8%) in 27 cases with no transition metal, which passed, and by 20 (24%) in 14 with one, which missed. Its 16 rates of abstraction are off threefold on average, which passed. Its 12 other rates are off twentyfold, and their changes between like cases by 106%, which missed. The worst are its only two of transition metals: Ti(NMe2)4 with NH3 is ten million times too slow, for no known reason, and Fe(CO)4 with H2, which changes spin, 20,000 times too fast. Its 20 activation energies are off by 7 kJ/mol (42%), which missed. In that order CCSD(T), which lacks that Ti case, is off by 6%, 16%, elevenfold, eightfold and 21%. Four more cases have no calculated rate. Nearly all the rates are of silanes and germanes, and none is of Mo, W, Ru, Rh or Ir, nor of an exchange between centres, a silylation, an addition to an oxo or a transfer of O.", "In 47 random cases with a rate, most of them small, a separate search from other random starts gave one over ten times higher in 1 (2%), by 300,000 times, and over ten times lower in 2.", "DFT refines only the potential's lowest saddle for a stage, unless that fails. "], "molecules": {"Sc(Me-amd)3": {"spin": "singlet", "reacting_bonds": ["Sc–N 2.18 Å, order 0.49; summed over that group's 2 donor atoms, 0.99"], "charges_e": ["Sc +0.50"], "dipole_D": 1.21, "symmetry_number": 3}, "HI": {"spin": "singlet", "reacting_bonds": ["H–I 1.61 Å, order 0.99"], "dipole_D": 0.51, "symmetry_number": 1}, "Sc(Me-amd)2I": {"spin": "singlet", "reacting_bonds": ["Sc–I 2.71 Å, order 0.90"], "charges_e": ["Sc +0.49"], "dipole_D": 4.48, "symmetry_number": 2}, "HMe-amd": {"spin": "singlet", "reacting_bonds": ["H–N 1.00 Å, order 0.97"], "dipole_D": 2.53, "symmetry_number": 1}}, "reaction_enthalpy_at_298_K_kJ_mol": {"ωB97M-V": -40.4, "PW6B95-D3(BJ)": -47.0, "PBE0-D3(BJ)": -50.5, "r²SCAN-D4": -44.4, "range": "10.1 kJ/mol, 22% of their mean size", "signs": "agree"}, "of_which_zero_point_kJ_mol": 17.8, "reaction_entropy_at_298_K_J_mol_K": 52.7, "ωB97M-V_reaction_free_energy_at_1_bar_kJ_mol": {"100 °C": -60.7, "200 °C": -66.6, "300 °C": -72.5, "400 °C": -78.4}, "paths": [{"whole_spin": "singlet", "tries": 100, "path": "The lowest found. A lower one may exist.", "stages": [{"no_barrier": "On the potential the free reactants can fall together into the products' complex with no barrier. ωB97X-D3(BJ) single points at 20 places on that approach, from +9 to -189 kJ/mol over those molecules in their lowest spins, show none over 4 kJ/mol, though one between two of them wouldn't show, and that functional and basis tend to bind more than ωB97M-V does."}], "lowest_complexes_found": [{"what": "the products' complex", "enthalpy_over_the_free_reactants_at_298_K_kJ_mol": {"ωB97M-V": -153.0, "PW6B95-D3(BJ)": -154.2, "PBE0-D3(BJ)": -157.8, "r²SCAN-D4": -149.9, "range": "7.9 kJ/mol, 5% of their mean size", "signs": "agree"}, "entropy_at_298_K_J_mol_K": -158.9, "parting": ["Sc–N 2.26 Å, order 0.39", "H–I 2.54 Å, order 0.15"], "forming": ["Sc–I 2.83 Å, order 0.72", "H–N 1.02 Å, order 0.91"], "charge_on_the_first_reactants_atoms_e": 0.21}]}], "rates": {"no_saddle": "The methods enter only by the reaction's free energy, so their agreement says nothing of the rate's error.", "°C": [100, 200, 300, 400], "log10_rate_constant_cm3_per_molecule_and_s": {"hard spheres": [-9.6, -9.6, -9.5, -9.5]}, "ωB97M-V_log10_chance_per_collision": [0.0, 0.0, 0.0, 0.0], "ωB97M-V_limited_at_300_°C_by": "the reactants' meeting, so this is only a ceiling, and the need to line up can make the real rate far lower"}, "run_times": ["search over shapes, conformers and spins, with the learned potential OrbMol-v2, 2 runs (32 to 46 atoms): 153 to 242 s each on 16 vCPUs (AMD EPYC).", "ωB97X-D3(BJ) relaxations and vibrations, and single points in four functionals, in PySCF (46 atoms): 16,553 s on 32 vCPUs (AMD EPYC).", "search over shapes, conformers and spins, with the learned potential OrbMol-v2, 2 runs (2 to 16 atoms): 7 to 56 s each on 4 vCPUs (AMD EPYC, Intel Xeon).", "ωB97X-D3(BJ) relaxations and vibrations, and single points in four functionals, in PySCF (2 atoms): 11 s on 4 vCPUs (AMD EPYC).", "ωB97X-D3(BJ) relaxations and vibrations, and single points in four functionals, in PySCF (32 atoms): 6,841 s on 16 vCPUs (AMD EPYC).", "ωB97X-D3(BJ) relaxations and vibrations, and single points in four functionals, in PySCF (16 atoms): 518 s on 8 vCPUs (Intel Xeon).", "search for a reaction's path, with the learned potential OrbMol-v2 (48 atoms): 5,097 s on 16 vCPUs (AMD EPYC).", "ωB97X-D3(BJ) single points along a path, in PySCF (48 atoms): 3,087 s on 32 vCPUs (AMD EPYC).", "ωB97X-D3(BJ) relaxation of a complex, its vibrations, and single points in four functionals, in PySCF (48 atoms): 22,166 s on 32 vCPUs (AMD EPYC)."]}